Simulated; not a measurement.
{"formula": "Pt2GaGe", "space_group": "P2_1/m", "property": "plasma frequency and Fermi velocity", "method": {"name": "r²SCAN", "program": "The DFT code and BoltzTraP2 26.3.1", "known_error": "In our tests on 28 metals, its plasma frequencies missed the measured ones by 13% in the median and were mostly too high, most of all in the magnets Fe and FeSn, at 1.7 and 2.6 times the measured."}, "notes": ["BoltzTraP2 interpolated the bands from 1159 irreducible k-points. The sums over the Fermi surface are at 300 K, without spin–orbit coupling. The plasma frequency is Drude's, unscreened. All electrons are taken to have one mean free path λ, which isn't calculated. Correlations that make electrons heavier are left out."], "structure": {"cell": {"a": 5.565, "b": 3.694, "c": 6.302, "beta": 90.49}, "sites": [["Pt", "2e", 0.0031, 0.25, 0.198], ["Pt", "2e", 0.5027, 0.25, 0.2977], ["Ga", "2e", 0.1851, 0.25, 0.5807], ["Ge", "2e", 0.6905, 0.25, 0.915]], "relaxed_in": "r²SCAN", "starting_structure": "a guess, made by putting other elements into another crystal's structure, and relaxing or resizing it with learned potentials"}, "values": {"plasma_frequency_eV": 3.92, "rms_fermi_velocity_1e5_m_per_s": 7.42, "resistivity_times_mean_free_path_1e-16_ohm_m2": 25.8, "lowest_plasma_frequency_eV": 2.67, "highest_plasma_frequency_eV": 5.48, "resistivity_times_mean_free_path_along_best_axis_1e-16_ohm_m2": 14.2, "resistivity_times_mean_free_path_along_worst_axis_1e-16_ohm_m2": 50.2}, "ground_state": {"method": "r²SCAN", "program": "dft", "energy_above_hull_meV_per_atom": 0, "magnetic_order": "none"}, "notes_on_the_results": {"notes": ["The plasma frequency is 5.48 eV along b, 2.99 at 7° from the normal to the ab plane and 2.67 at 7° from a, with a root mean square of 3.92. On their own k-mesh, these sums have 0.17 states per eV and atom at the Fermi level.", "The resistivity times λ is 14.2 × 10⁻¹⁶ Ω m² along b, 38.3 at 12° from the normal to the ab plane and 50.2 at 12° from a, with a harmonic mean of 25.8."]}, "run_times": {"this_property": ["r²SCAN single point with band energies, 5 runs (8 atoms, 336 k-points): from 10 s (bands at 155 k-points) to 22 s (bands at 1,159 k-points) on 16 vCPUs (AMD EPYC), summing to 71 s.", "BoltzTraP2, band interpolation and Boltzmann transport, 3 runs (8 atoms, 5 bands): from 5 s (155 irreducible k-points) to 11 s (1,159 irreducible k-points) on 4 vCPUs (AMD EPYC), summing to 21 s.", "Together these used 20 vCPU-minutes."]}}